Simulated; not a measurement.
{"series": "Grain boundaries in Si (diamond): the misorientation of the (113) twin, on other planes through [1-10]", "what_changes": "the plane's inclination to (113)", "about": "These values are gathered from the members' own records, and the series may have further members that aren't given here. A pair of members is compared in the methods that have both. The methods disagree on it if two put it in opposite orders, each by more than any stated margin, and it's otherwise too close to tell if one is within that margin. Signs are counted likewise. A percentage is null where the mean size is within the margin. Agreement between methods doesn't show that they're right.", "quantities": [{"quantity": "the boundary's energy, in J/m²", "methods_and_checks": [{"for": ["0.0°, Σ11 (113)[1-10] symmetric tilt boundary", "43.3°, Σ11 (995)/(-3 -3 13)[1-10] asymmetric tilt boundary", "70.5°, Σ11 (77-1)/(-5-57)[1-10] asymmetric tilt boundary", "90.0°, Σ11 (332)[1-10] symmetric tilt boundary"], "about": "DFT at 0 K in the DFT code, on the lowest form that a search with potentials found, but for any that was set aside. r²SCAN relaxed it, and HSE06 and PBEsol are single points, scaled to their own bulk volumes. The parted faces keep the boundary's repeat, with no larger reconstruction, and may keep part of the boundary. A larger repeat or a further search may find a weaker cut. Our energies of semiconductors' boundaries have no lab check, as we found no usable measurement in Si or Ge."}, {"for": ["54.7°, Σ11 (441)/(-2-25)[1-10] asymmetric tilt boundary"], "about": "DFT at 0 K in the DFT code, on the lowest form that a search with potentials found, but for any that was set aside. r²SCAN relaxed it, and HSE06 and PBEsol are single points, scaled to their own bulk volumes. The parted faces keep the boundary's repeat, or a small multiple of it, with no larger reconstruction, and may keep part of the boundary. A larger repeat or a further search may find a weaker cut. Our energies of semiconductors' boundaries have no lab check, as we found no usable measurement in Si or Ge."}], "members": [{"member": "0.0°, Σ11 (113)[1-10] symmetric tilt boundary", "r²SCAN": 0.454, "HSE06": 0.425, "PBEsol": 0.368}, {"member": "43.3°, Σ11 (995)/(-3 -3 13)[1-10] asymmetric tilt boundary", "note": "Few or none of the search's random starts led straight to this form, so a lower one may well exist.", "r²SCAN": 0.742, "HSE06": 0.73, "PBEsol": 0.622}, {"member": "54.7°, Σ11 (441)/(-2-25)[1-10] asymmetric tilt boundary", "r²SCAN": 0.73, "HSE06": 0.717, "PBEsol": 0.61}, {"member": "70.5°, Σ11 (77-1)/(-5-57)[1-10] asymmetric tilt boundary", "note": "Few or none of the search's random starts led straight to this form, so a lower one may well exist. The grains are distorted even in their middles (an atom's neighbours lie up to 0.21 Å from their places), so the two boundaries interact. ", "r²SCAN": 0.596, "HSE06": 0.584, "PBEsol": 0.498}, {"member": "90.0°, Σ11 (332)[1-10] symmetric tilt boundary", "note": "The grains are distorted even in their middles (an atom's neighbours lie up to 0.16 Å from their places), so the two boundaries interact. ", "r²SCAN": 0.437, "HSE06": 0.429, "PBEsol": 0.367}], "agreement": {"margin": 0.02, "all methods": {"on_each_member's_sign": {"agree": 5, "disagree": 0}, "on_each_pair's_order": {"agree": 8, "disagree": 0, "too_close_to_tell": 2}}, "HSE06 against r²SCAN": {"on_each_member's_sign": {"agree": 5, "disagree": 0}, "on_each_pair's_order": {"agree": 8, "disagree": 0, "too_close_to_tell": 2}, "mean_difference": -0.0148, "mean_absolute_difference_as_percent_of_the_mean_size": 2.5, "mean_absolute_difference_in_changes_between_members_as_percent_of_their_mean_size": 4.9}, "PBEsol against r²SCAN": {"on_each_member's_sign": {"agree": 5, "disagree": 0}, "on_each_pair's_order": {"agree": 8, "disagree": 0, "too_close_to_tell": 2}, "mean_difference": -0.0988, "mean_absolute_difference_as_percent_of_the_mean_size": 16.7, "mean_absolute_difference_in_changes_between_members_as_percent_of_their_mean_size": 15.1}}}, {"quantity": "the work of separation, in J/m²", "methods_and_checks": [{"for": ["0.0°, Σ11 (113)[1-10] symmetric tilt boundary", "43.3°, Σ11 (995)/(-3 -3 13)[1-10] asymmetric tilt boundary", "70.5°, Σ11 (77-1)/(-5-57)[1-10] asymmetric tilt boundary", "90.0°, Σ11 (332)[1-10] symmetric tilt boundary"], "about": "DFT at 0 K in the DFT code, on the lowest form that a search with potentials found, but for any that was set aside. r²SCAN relaxed it, and HSE06 and PBEsol are single points, scaled to their own bulk volumes. The parted faces keep the boundary's repeat, with no larger reconstruction, and may keep part of the boundary. A larger repeat or a further search may find a weaker cut. Our energies of semiconductors' boundaries have no lab check, as we found no usable measurement in Si or Ge."}, {"for": ["54.7°, Σ11 (441)/(-2-25)[1-10] asymmetric tilt boundary"], "about": "DFT at 0 K in the DFT code, on the lowest form that a search with potentials found, but for any that was set aside. r²SCAN relaxed it, and HSE06 and PBEsol are single points, scaled to their own bulk volumes. The parted faces keep the boundary's repeat, or a small multiple of it, with no larger reconstruction, and may keep part of the boundary. A larger repeat or a further search may find a weaker cut. Our energies of semiconductors' boundaries have no lab check, as we found no usable measurement in Si or Ge."}], "members": [{"member": "0.0°, Σ11 (113)[1-10] symmetric tilt boundary", "r²SCAN": 2.76, "HSE06": 2.74, "PBEsol": 2.6}, {"member": "43.3°, Σ11 (995)/(-3 -3 13)[1-10] asymmetric tilt boundary", "note": "Few or none of the search's random starts led straight to this form, so a lower one may well exist.", "r²SCAN": 2.52, "HSE06": 2.54, "PBEsol": 2.4}, {"member": "54.7°, Σ11 (441)/(-2-25)[1-10] asymmetric tilt boundary", "r²SCAN": 2.42, "HSE06": 2.44, "PBEsol": 2.28}, {"member": "70.5°, Σ11 (77-1)/(-5-57)[1-10] asymmetric tilt boundary", "note": "Few or none of the search's random starts led straight to this form, so a lower one may well exist. The grains are distorted even in their middles (an atom's neighbours lie up to 0.21 Å from their places), so the two boundaries interact. ", "r²SCAN": 2.53, "HSE06": 2.56, "PBEsol": 2.42}, {"member": "90.0°, Σ11 (332)[1-10] symmetric tilt boundary", "note": "The grains are distorted even in their middles (an atom's neighbours lie up to 0.16 Å from their places), so the two boundaries interact. ", "r²SCAN": 2.91, "HSE06": 2.94, "PBEsol": 2.87}], "agreement": {"margin": 0.04, "all methods": {"on_each_member's_sign": {"agree": 5, "disagree": 0}, "on_each_pair's_order": {"agree": 9, "disagree": 0, "too_close_to_tell": 1}}, "HSE06 against r²SCAN": {"on_each_member's_sign": {"agree": 5, "disagree": 0}, "on_each_pair's_order": {"agree": 9, "disagree": 0, "too_close_to_tell": 1}, "mean_difference": 0.016, "mean_absolute_difference_as_percent_of_the_mean_size": 0.9, "mean_absolute_difference_in_changes_between_members_as_percent_of_their_mean_size": 9.0}, "PBEsol against r²SCAN": {"on_each_member's_sign": {"agree": 5, "disagree": 0}, "on_each_pair's_order": {"agree": 9, "disagree": 0, "too_close_to_tell": 1}, "mean_difference": -0.114, "mean_absolute_difference_as_percent_of_the_mean_size": 4.3, "mean_absolute_difference_in_changes_between_members_as_percent_of_their_mean_size": 22.1}}}, {"quantity": "the excess volume, in Å³/Å²", "methods_and_checks": [{"for": ["0.0°, Σ11 (113)[1-10] symmetric tilt boundary", "43.3°, Σ11 (995)/(-3 -3 13)[1-10] asymmetric tilt boundary", "70.5°, Σ11 (77-1)/(-5-57)[1-10] asymmetric tilt boundary", "90.0°, Σ11 (332)[1-10] symmetric tilt boundary"], "about": "DFT at 0 K in the DFT code, on the lowest form that a search with potentials found, but for any that was set aside. r²SCAN relaxed it, and HSE06 and PBEsol are single points, scaled to their own bulk volumes. The parted faces keep the boundary's repeat, with no larger reconstruction, and may keep part of the boundary. A larger repeat or a further search may find a weaker cut. Our energies of semiconductors' boundaries have no lab check, as we found no usable measurement in Si or Ge."}, {"for": ["54.7°, Σ11 (441)/(-2-25)[1-10] asymmetric tilt boundary"], "about": "DFT at 0 K in the DFT code, on the lowest form that a search with potentials found, but for any that was set aside. r²SCAN relaxed it, and HSE06 and PBEsol are single points, scaled to their own bulk volumes. The parted faces keep the boundary's repeat, or a small multiple of it, with no larger reconstruction, and may keep part of the boundary. A larger repeat or a further search may find a weaker cut. Our energies of semiconductors' boundaries have no lab check, as we found no usable measurement in Si or Ge."}], "members": [{"member": "0.0°, Σ11 (113)[1-10] symmetric tilt boundary", "r²SCAN": 0.49}, {"member": "43.3°, Σ11 (995)/(-3 -3 13)[1-10] asymmetric tilt boundary", "note": "Few or none of the search's random starts led straight to this form, so a lower one may well exist.", "r²SCAN": 0.04}, {"member": "54.7°, Σ11 (441)/(-2-25)[1-10] asymmetric tilt boundary", "r²SCAN": 0.06}, {"member": "70.5°, Σ11 (77-1)/(-5-57)[1-10] asymmetric tilt boundary", "note": "Few or none of the search's random starts led straight to this form, so a lower one may well exist. The grains are distorted even in their middles (an atom's neighbours lie up to 0.21 Å from their places), so the two boundaries interact. ", "r²SCAN": 0.08}, {"member": "90.0°, Σ11 (332)[1-10] symmetric tilt boundary", "note": "The grains are distorted even in their middles (an atom's neighbours lie up to 0.16 Å from their places), so the two boundaries interact. ", "r²SCAN": 0.03}]}]}